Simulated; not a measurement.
{"formula": "Fr4I3Cl", "space_group": "Cmmm", "property": "Bader charges", "method": {"name": "r²SCAN+rVV10, with Bader's analysis of the density", "program": "our DFT code", "known_error": "In our tests on over 100 crystals, our DFT code's and VASP's mean charges of an element differed by 0.01 e in the median, and by about 0.3 e at most, in perchlorates, where our DFT code's match a calculation with all the electrons."}, "notes": ["A Bader charge is not an oxidation state: in a salt it's usually smaller, and in an alloy it also counts how the atoms share the space.", "Our own script averages the atoms' charges, and gives any maximum of the density on a bond between two like atoms of a non-metal or metalloid to those atoms.", "The values leave out spin–orbit coupling.", "The remaining notes are on the crystal's structure and ground state.", "Nearly all the compounds of Fr from which the hull is built are copies of like elements' compounds, so a missing competing phase is likelier than usual.", "The gap of a halide in r²SCAN+rVV10 is typically 25 to 35% too narrow, by our tests.", "With spin–orbit coupling a gap in r²SCAN+rVV10 is usually too narrow, so it needn't be nearer the real one than the gap without."], "values": {"mean_charges_e": {"Fr": 0.83, "I": -0.81, "Cl": -0.88}, "mean_basin_volumes_Å3": {"Fr": 47.3, "I": 62.7, "Cl": 43.2}}, "structure": {"cell": {"a": 10.821, "b": 15.281, "c": 5.397}, "sites": [["Fr", "4g", 0.2301, 0, 0], ["Fr", "4j", 0, 0.2385, 0.5], ["I", "2c", 0.5, 0, 0.5], ["I", "4e", 0.25, 0.25, 0], ["Cl", "2d", 0, 0, 0.5]], "relaxed_in": "r²SCAN+rVV10", "starting_structure": "a guess, made by putting other elements into another crystal's structure, with its cell estimated from like compounds, by learned potentials and a fit to DFT's volumes"}, "ground_state": {"method": "r²SCAN+rVV10", "program": "our DFT code", "energy_above_hull_meV_per_atom": 70, "magnetic_order": "none"}, "notes_on_the_results": {"notes": ["The basins leave out 6% of the cell, where the density is under 0.001 electrons per bohr³."]}, "run_times": {"this_property": ["Our DFT code, r²SCAN+rVV10 single point with Bader charges (8 atoms, 96 k-points): 83 s on 4 vCPUs (Intel Xeon)."]}}